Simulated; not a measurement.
{"property": "ideal shear strength", "host": "RuSi", "host_structure": "B2", "load": "shear on (1 1 2) along [1 1 -1]", "series": ["Ideal strengths of B2 RuSi", "The ideal strength of B2 crystals in shear on (1 1 2) along [1 1 -1]"], "definition": "The crystal's (1 1 2) planes, whose normal is z, are sheared evenly towards [1 1 -1], which is x, with its atoms and the other five stresses relaxed. The ideal strength is the first peak of the true stress against the engineering strain, along a path that keeps the cell's periodicity and the symmetry that the load leaves. It is an upper bound for a crystal with no defects, and real ones usually fail far below it.", "method": "r²SCAN, PBEsol and RPBE each relaxed the crystal and followed its own path, in VASP 6.6.1 (a patched build), in a cell of 2 atoms with 6,750 k-points and Methfessel–Paxton smearing of 0.2 eV. All values are from plane waves to 600 eV and the PAW datasets Ru_sv_GW and Si. Stresses were corrected for the basis's Pulay stress. An optimiser of ours relaxed whatever the load's symmetry leaves free, until what was left should change the stress by about 1% or 0.02 GPa, though a point, even the peak, can be some 6% high where the crystal is about to give way. The highest point was then nudged, within that symmetry, and relaxed again more tightly. A fall of under 2% or 0.12 GPa isn't counted as a peak. The peak is the highest calculated point, so its strain can be off by half a step, and its stress can be about 2% low. The runs had no spin, and at the highest stress a start from parallel moments found no lower state. r²SCAN's path was tested near its highest stress, and further back if it was unstable there. The test took the phonons by finite displacements (Phonopy), at the 16 wavevectors of a supercell of 32 atoms with 168 k-points, and long waves in every direction from the elastic constants under that stress. It misses instabilities at other wavevectors, and any that has healed by that strain. Wavevectors are in the conventional cell's reciprocal vectors. A long wave's stiffness isn't given where a phonon at Γ is imaginary. There is no spin–orbit coupling, zero-point motion or temperature.", "known_errors": "On the cases calculated so far, the main method missed its check against published measurements, most of them taken from abstracts or at second hand: a crystal's lowest limit in shear differed from the stress at an indenter's first pop-in by 38% (1.9 GPa) at the median of 22 crystals, and was the higher in 12, and the order was right in 83% of the pairs whose measurements differ by over 30%. In a sample of cases, a finer k-mesh with less smearing moved most peaks by under 1%, but several metals' by up to 7%. Where a curve pauses, the mesh can also decide whether that pause counts as the first peak, and so change the value severalfold. Single points in a second code, our DFT code, on the same structures gave most peak stresses within 2%, and all over 1 GPa within 6%. A metal's first slope is less certain than its peak. ", "peak_stress_GPa": {"r2SCAN": 19.7, "PBEsol": 19.7, "RPBE": 16.6}, "agreement": "The methods span 3.1 GPa, or 17% of their mean size.", "strain_at_the_peak_percent": {"r2SCAN": 24.5, "PBEsol": 24.5, "RPBE": 24.5}, "how_the_path_ends": {"r2SCAN, PBEsol and RPBE": "The stress passes through a smooth peak."}, "earlier_instability": "In r²SCAN the path becomes unstable at about 11.4% strain and 14.2 GPa, which is 72% of its highest stress, by a soft phonon at q = (0, 0.5, 0.5). Beyond that the crystal would leave this path. It may fail there, or turn into a less symmetric form that carries more, which wasn't followed.", "peak_stress_over_modulus_under_this_load_r2SCAN": 0.153, "unstrained_crystal": {"space_group": "Pm-3m (221)", "conventional_cell_to_which_the_indices_refer": {"r2SCAN": {"a_ang": 2.913}, "PBEsol": {"a_ang": 2.911}, "RPBE": {"a_ang": 2.948}}, "modulus_under_this_load_from_the_elastic_constants_r2SCAN_GPa": 128, "the_same_from_a_parabola_through_the_path's_first_three_points_r2SCAN_GPa": 126, "structure_r2SCAN": {"cell_ang": [[1.682, -2.06, 1.189], [1.682, 2.06, 1.189], [-1.682, 0.0, 2.379]], "atoms_ang": ["Ru 0.000 0.000 0.000", "Si 0.841 0.000 2.379"]}}, "path_r2SCAN": {"columns": ["strain_percent", "stress_GPa", "energy_meV_per_atom", "volume_change_percent", "strain_along_z_percent", "the_Ru–Si_bond_that_stretches_most_ang"], "rows": ["0.0 | 0.0 | 0.0 | 0.0 | 0.0 | 2.523", "1.4 | 1.8 | 1.0 | 0.0 | 0.4 | 2.542", "3.5 | 4.65 | 6.1 | 0.1 | 0.9 | 2.572", "7.0 | 9.34 | 24.9 | 0.5 | 2.0 | 2.626", "10.5 | 13.5 | 55.5 | 1.0 | 3.3 | 2.686", "14.0 | 16.4 | 95.5 | 1.8 | 4.9 | 2.753", "17.5 | 18.3 | 141.8 | 2.7 | 6.6 | 2.826", "21.0 | 19.3 | 191.4 | 3.8 | 8.6 | 2.904", "24.5 | 19.7 | 242.6 | 4.9 | 10.7 | 2.985", "28.0 | 19.4 | 293.7 | 6.2 | 12.9 | 3.071", "31.5 | 18.7 | 343.1 | 7.4 | 15.1 | 3.157"]}, "tests_of_stability_r2SCAN": {"columns": ["strain_percent", "lowest_phonon", "stiffness_of_the_softest_long_wave_GPa"], "rows": ["7.0 | 3.16 THz at q = (0, 0.5, 0.5) | 75.1", "10.5 | 1.40 THz at q = (0, 0.5, 0.5) | 64.3", "14.0 | 2.44i THz at q = (0, 0.5, 0.5) | –", "21.0 | 4.03i THz at q = (0, 0.5, 0.5) | –"]}, "path_PBEsol_strain_percent_and_stress_GPa": "0.0 0.0; 1.4 1.81; 3.5 4.66; 7.0 9.27; 10.5 13.3; 14.0 16.2; 17.5 18.2; 21.0 19.2; 24.5 19.7; 28.0 19.5; 31.5 19.0", "path_RPBE_strain_percent_and_stress_GPa": "0.0 0.0; 1.4 1.58; 3.5 4.01; 7.0 7.94; 10.5 11.4; 14.0 13.8; 17.5 15.4; 21.0 16.2; 24.5 16.6; 28.0 16.4; 31.5 16.1", "at_the_highest_stress_r2SCAN": {"space_group": "C2/m (12)", "stresses_xx_yy_zz_yz_xz_xy_GPa_tension_positive": [0.0, 0.0, -0.01, 0.0, 19.7, 0.0], "bonds_in_the_cell_with_their_lengths_unstrained_and_here_ang": ["2 Ru–Si: 2.52 to 2.99", "2 Ru–Ru: 2.91 to 3.08", "2 Si–Si: 2.91 to 3.08", "2 Ru–Si: 2.52 to 2.48", "1 Ru–Ru: 2.91 to 2.84", "1 Si–Si: 2.91 to 2.84", "4 Ru–Si: 2.52 to 2.44"], "structure": {"cell_ang": [[1.942, -1.989, 1.316], [1.942, 1.989, 1.316], [-1.068, 0.0, 2.632]], "atoms_ang": ["Ru 0.000 0.000 0.000", "Si 1.408 0.000 2.632"]}}, "run_times": ["r²SCAN relaxation of the crystal, in VASP (2 atoms): 210 s on 16 vCPUs (AMD EPYC).", "r²SCAN relaxations along the path, in VASP, 2 runs (2 atoms): 1,235 to 1,337 s each on 16 vCPUs (AMD EPYC, Intel Xeon).", "r²SCAN single point at the peak, and a trial of moments, in VASP (2 atoms): 426 s on 16 vCPUs (Intel Xeon).", "r²SCAN phonons and stiffness of the unstrained crystal, in VASP (32 atoms): 1,200 s on 32 vCPUs (AMD EPYC).", "r²SCAN phonons and stiffness of the strained crystal, in VASP, 4 runs (32 atoms): 3,792 to 5,877 s each on 32 vCPUs (AMD EPYC).", "PBEsol relaxation of the crystal, in VASP (2 atoms): 18 s on 16 vCPUs (AMD EPYC).", "PBEsol relaxations along the path, in VASP (2 atoms): 746 s on 16 vCPUs (AMD EPYC).", "RPBE relaxation of the crystal, in VASP (2 atoms): 32 s on 16 vCPUs (AMD EPYC).", "RPBE relaxations along the path, in VASP (2 atoms): 687 s on 16 vCPUs (AMD EPYC)."]}